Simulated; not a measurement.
{"formula": "KPd2Bi2", "space_group": "C2/m", "property": "orbital make-up of the electronic states", "method": {"name": "r²SCAN+rVV10, with Löwdin's projections of the states", "program": "our DFT code", "known_error": "In our tests on 61 crystals, our DFT code and VASP agreed within 0.05 eV on a centre and 1 point on a share nine times in ten, but another choice of orbitals often changes a share by 10 to 60% of itself, and typically moves a centre by 0.1 eV, or by 0.3 for an early metal's d and 0.7 for a metal's p."}, "notes": ["Our DFT code projects the states on free atoms' orbitals, made orthogonal by Löwdin's method, and our own script averages over energy, so counts and shares are approximate.", "A shell's centre is the mean energy of the middle 80% of its filled states, over all its element's atoms, and its marks are the means around their 10% and 90% points. Its count includes its share of the bonds, so a formally empty shell has one too.", "Energies are from the Fermi level, and states are counted down to −12 eV, or −17 for K 3p, Bi 6s and Bi 6p. A shell may have gaps between its marks, so its centre is a mean and needn't be a level. Weight in a distant band can pull a mark far out, and the centre too.", "Densities of states are of both spins, and are converged to about 5%, except beside narrow peaks and in dips. Those at the Fermi level are averaged over about 0.1 eV, so beside a steep edge they take in its tail.", "The empty d shell of K isn't projected on, though those of Ca, Sr and Ba are. So the other atoms' figures take in part of that weight, and can read up to about a fifth higher than they would beside one of those three.", "The rest of the states lies in shells that aren't named, such as most elements' outer s, or in no orbital, as between the atoms. Most metals' empty p shells aren't projected on, so their neighbours' counts and shares take in part of that weight.", "These states are calculated without spin–orbit coupling, which would split Bi 6p."], "structure": {"cell": {"a": 11.919, "b": 4.756, "c": 5.005, "beta": 111.17}, "sites": [["K", "2a", 0, 0, 0], ["Pd", "4i", 0.2454, 0, 0.8274], ["Bi", "4i", 0.3517, 0, 0.4104]], "relaxed_in": "r²SCAN+rVV10", "starting_structure": "a guess, made by putting other elements into another crystal's structure, and relaxing or resizing it with learned potentials"}, "values": {"filled_shells": {"K 3p": {"electrons_per_atom": 6.0, "centre_eV": -14.67, "lower_mark_eV": -14.7, "upper_mark_eV": -14.6}, "Pd 4d": {"electrons_per_atom": 9.4, "centre_eV": -2.96, "lower_mark_eV": -4.3, "upper_mark_eV": -1.7}, "Bi 6s": {"electrons_per_atom": 1.8, "centre_eV": -11.2, "lower_mark_eV": -12.0, "upper_mark_eV": -6.1}, "Bi 6p": {"electrons_per_atom": 3.4, "centre_eV": -2.95, "lower_mark_eV": -4.8, "upper_mark_eV": -0.5}}, "states_at_the_fermi_level_per_eV_per_atom": 0.49, "mean_states_per_eV_per_atom_in_ranges_from_the_fermi_level": {"−1.5 to 0 eV": 0.49, "−0.3 to 0 eV": 0.47, "0 to 0.3 eV": 0.47, "0 to 1.5 eV": 0.41}, "shares_at_the_fermi_level_percent": {"Bi 6p": 61, "Pd 4d": 26, "Bi 6s": 3, "the rest": 10}, "states_at_the_fermi_level_per_eV_per_atom_of_its_element": {"Pd 4d": 0.32, "Bi 6s": 0.038, "Bi 6p": 0.74}}, "ground_state": {"method": "r²SCAN+rVV10", "program": "our DFT code", "energy_above_hull_meV_per_atom": 19, "magnetic_order": "none"}, "notes_on_the_results": {"notes": ["Within 1.5 eV of the Fermi level the density of states, per eV and atom and averaged over about 0.1 eV, is highest (0.68) at the lower end of that range. Within 1.5 eV of the Fermi level it is lowest (0.28) at the upper end of that range."]}, "run_times": {"this_property": ["Our DFT code, r²SCAN+rVV10 single point with density of states (5 atoms, 8×8×8 k-mesh, 3,150-point k-mesh for the density of states): 40 s on 16 vCPUs (Intel Xeon)."]}}